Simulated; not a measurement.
{"series": "Selective deposition: each precursor on a layer of Hthd [2,2,6,6-tetramethyl-3,5-heptanedione (enol)] on bare Ru(0001)", "what_changes": "the precursor", "about": "These values are gathered from the members' own records, and the series may have further members that aren't given here. A pair of members is compared in the methods that have both. The methods disagree on it if two put it in opposite orders, each by more than any stated margin, and it's otherwise too close to tell if one is within that margin. Signs are counted likewise. A percentage is null where the mean size is within the margin. Agreement between methods doesn't show that they're right.", "quantities": [{"quantity": "the whole precursor's adsorption energy on the full layer, in eV", "methods_and_checks": ["Plane-wave PAW DFT on slabs in the DFT code. Learned potentials proposed the structures, r²SCAN+rVV10 converged them, and any other method is a single point on those. Energies have no zero-point terms. Each member has the fastest of its searched reactions, by transition-state theory at 250 °C and 10 Pa, so the sort can change along the series. A product can fall back until its by-product leaves, or until a further step uses it up, which is assumed to take a second. An H atom that splits off an arriving molecule on a metal is assumed not to return. The layer is one packing in a small periodic cell, on an ideal slab, and a missing molecule repeats in every cell. A real layer has a range of gaps, and boundaries and dirt, and can spread aside to make room. A co-reactant can also change it, as by hydrolysing a silane's remaining ligands. So these numbers don't say whether a real film grows. No barrier in a layer has been checked against a measurement. Forty cases on layers were searched again, from another seed and with twice the effort. In r²SCAN+rVV10, 76 bound states moved by 0.06 eV on average (5% of the binding), and three were lower by 0.2 to 0.9 eV. 126 reactions' tops moved by 0.15 eV (13% of their mean distance from the gas's level): 12 were lower by 0.2 to 1.3 eV, and 14 higher by 0.2 to 1.0. So the fastest rate at 250 °C moved over a hundredfold on 17 of 75 faces. Both searches share their potentials and their rules for sites, and can miss the same path. These are calculated steps on ideal slabs, and no forecast of whether or where a film grows, even where the methods agree. A rule that we built on such steps called 22 of 50 published cases of selective deposition rightly (44%), where always saying “no selectivity” gets 25."], "members": [{"member": "Hf(NMe₂)₄ [tetrakis(dimethylamido)hafnium]", "r²SCAN+rVV10": -0.68, "rev-vdW-DF2": -0.56, "optB88-vdW": -0.87}, {"member": "HfCl₄ [hafnium tetrachloride]", "r²SCAN+rVV10": -0.52, "rev-vdW-DF2": -0.41, "optB88-vdW": -0.63}, {"member": "HfCp(NMe₂)₃ [(cyclopentadienyl)tris(dimethylamido)hafnium]", "r²SCAN+rVV10": -0.7, "rev-vdW-DF2": -0.6, "optB88-vdW": -0.88}, {"member": "Ru(tmm)(CO)₃ [tricarbonyl(trimethylenemethane)ruthenium]", "r²SCAN+rVV10": -0.6, "rev-vdW-DF2": -0.46, "optB88-vdW": -0.73}, {"member": "RuO₄ [ruthenium tetroxide]", "note": "It's held by a transfer of charge, with no bond, and so this depends on its coverage.", "r²SCAN+rVV10": -1.06, "rev-vdW-DF2": -0.87, "optB88-vdW": -1.12}]}, {"quantity": "the energy of the fastest reaction's top on the full layer, from the reactants, in eV"}, {"quantity": "the whole precursor's adsorption energy on the layer with one molecule missing, in eV", "methods_and_checks": ["Plane-wave PAW DFT on slabs in the DFT code. Learned potentials proposed the structures, r²SCAN+rVV10 converged them, and any other method is a single point on those. Energies have no zero-point terms. Each member has the fastest of its searched reactions, by transition-state theory at 250 °C and 10 Pa, so the sort can change along the series. A product can fall back until its by-product leaves, or until a further step uses it up, which is assumed to take a second. An H atom that splits off an arriving molecule on a metal is assumed not to return. The layer is one packing in a small periodic cell, on an ideal slab, and a missing molecule repeats in every cell. A real layer has a range of gaps, and boundaries and dirt, and can spread aside to make room. A co-reactant can also change it, as by hydrolysing a silane's remaining ligands. So these numbers don't say whether a real film grows. No barrier in a layer has been checked against a measurement. Forty cases on layers were searched again, from another seed and with twice the effort. In r²SCAN+rVV10, 76 bound states moved by 0.06 eV on average (5% of the binding), and three were lower by 0.2 to 0.9 eV. 126 reactions' tops moved by 0.15 eV (13% of their mean distance from the gas's level): 12 were lower by 0.2 to 1.3 eV, and 14 higher by 0.2 to 1.0. So the fastest rate at 250 °C moved over a hundredfold on 17 of 75 faces. Both searches share their potentials and their rules for sites, and can miss the same path. These are calculated steps on ideal slabs, and no forecast of whether or where a film grows, even where the methods agree. A rule that we built on such steps called 22 of 50 published cases of selective deposition rightly (44%), where always saying “no selectivity” gets 25."], "members": [{"member": "Hf(NMe₂)₄ [tetrakis(dimethylamido)hafnium]", "r²SCAN+rVV10": -1.18, "rev-vdW-DF2": -0.92, "optB88-vdW": -1.38}, {"member": "HfCl₄ [hafnium tetrachloride]", "r²SCAN+rVV10": -3.04, "rev-vdW-DF2": -2.47, "optB88-vdW": -2.61}, {"member": "HfCp(NMe₂)₃ [(cyclopentadienyl)tris(dimethylamido)hafnium]", "r²SCAN+rVV10": -2.23, "rev-vdW-DF2": -1.92, "optB88-vdW": -2.06}, {"member": "Ru(tmm)(CO)₃ [tricarbonyl(trimethylenemethane)ruthenium]", "r²SCAN+rVV10": -1.24, "rev-vdW-DF2": -0.98, "optB88-vdW": -1.19}, {"member": "RuO₄ [ruthenium tetroxide]", "r²SCAN+rVV10": -4.92, "rev-vdW-DF2": -4.32, "optB88-vdW": -4.53}]}, {"quantity": "the energy of the fastest reaction's top on the layer with one molecule missing, from the reactants, in eV"}]}